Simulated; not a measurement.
{"material": "I4₁/amd NbBO₄(110) on Fm-3m BaO(100)", "family": "junctions of semiconductors and insulators", "design": {"substrate": "BaO", "film": "NbBO4", "fit": 1}, "method": "One abrupt interface between two stoichiometric slabs in vacuum, at 0 K, with the film strained to the substrate. Indices are on the axes of each space group's standard setting. Each crystal was relaxed beforehand in r²SCAN+rVV10 in VASP. The learned potential PET-MAD ranked its faces and endings, and with D3 chose the arrangement, and but for magnetic metals and some other magnets set the film's thinning and inner displacements and each slab's far face, which DFT holds as they are. r²SCAN+rVV10 in our DFT code (PAW, 480 eV, dipole correction) relaxed up to 6 Å on each side of the interface, and the same atoms of each slab alone, for up to three pairs of endings. The values are those of the pair with the highest work of separation less the cost of its two cuts, which is the potential's less what the bare slabs gain in DFT. Band edges are those of the unstrained bulk crystals in HSE06, plus any spin–orbit shift from r²SCAN in VASP, lined up by the atoms' potentials in each slab's middle, and followed to the interface along any field there.", "check_against_measurements": {"summary": "The valence offsets were compared with published measurements on 103 pairs, whatever face was measured, and the conduction offsets on 40, many of them derived from measured gaps. They were 0.91 and 0.93 eV off (root mean square). Half of the valence offsets were within 0.38 eV, but 19 missed by over 1 eV, and the worst by 3.9 eV. Sorted afterwards, those with a face that is said to be made neutral by a partly filled plane, or with a warning of a field, did no better than predicting no change, and those with a gap of over 6 eV were about 1.2 eV off. The work and the dipole are unchecked. About a fifth of the library was added after this comparison: most of its magnets, ordered alloys and semimetals, every crystal of over 24 atoms, and those with Pr, Nd or a noble gas.", "properties": {"valence offset": {"bar": "missed, with a mean error in a change of 0.92 eV, against a bar of 0.35 and 1.76 for predicting no change", "least_change_taken_as_resolved": "0.95 eV"}, "conduction offset": {"bar": "missed, with a mean error in a change of 0.70 eV, against a bar of 0.35 and 1.42 for predicting no change", "least_change_taken_as_resolved": "0.95 eV"}}}, "known_limit": "Our DFT code often warns that a k-mesh, which is shifted off Γ, lacks the crystal's symmetry. For 107 bulk crystals with that warning, the HSE06 gaps were within 0.1 eV of VASP's. Its effect on the slabs is untested.", "warnings": ["Nothing tests how far the two crystals would react in time, or whether this interface could be grown. Other faces, endings or oxygen contents can give very different values."], "caution": "Some of these results are doubtful; see the notes after them.", "substrate": {"formula": "BaO", "space_group": "Fm-3m", "lattice_lengths_A": [5.516, 5.516, 5.516], "face": "(100)", "cells_in_the_ending": 1, "outer_planes_before_relaxing": "BaO, BaO at 2.8 Å", "on_the_relaxed_bare_face": "each element's outermost atom lies at a depth of 0.0 Å for Ba and 0.1 Å for O", "hse06_gap_eV": 3.23, "r2scan_rvv10_gap_without_spin_orbit_coupling_eV": 2.27, "spin_orbit_coupling_included": true, "bare_ionisation_energy_eV": 4.07, "bare_electron_affinity_eV": 0.84}, "film": {"formula": "NbBO4", "space_group": "I4_1/amd", "lattice_lengths_A": [6.216, 6.216, 5.482], "face": "(110)", "cells_in_the_ending": 1, "outer_planes_before_relaxing": "O₂, NbB at 0.8 Å, O₂ at 1.6 Å, O₂ at 2.2 Å", "on_the_relaxed_bare_face": "each element's outermost atom lies at a depth of 0.0 Å for O, 0.7 Å for B and 1.3 Å for Nb", "note": "The lattice lengths are the unstrained crystal's, and the bare levels the strained film's.", "hse06_gap_eV": 4.3, "r2scan_rvv10_gap_without_spin_orbit_coupling_eV": 3.18, "spin_orbit_coupling_included": true, "bare_ionisation_energy_eV": 9.08, "bare_electron_affinity_eV": 4.78}, "fit": "3 cells of NbBO₄(110) on 5 of BaO(100), with [001] along [001], in 76.1 Å² and 214 atoms; the film is strained by +4.6% and +0.6% in the plane and −2.6% along its normal", "values": {"valence_offset_eV": -3.16, "conduction_offset_eV": -2.08, "work_of_separation_J_per_m2": 0.42, "shortest_distance_across_A": 2.85, "interface_dipole_eV": 1.85, "alignment": "staggered (type II), with the lower conduction edge in NbBO₄ and the higher valence edge in BaO"}, "standard_errors": {}, "definitions": {"valence_offset_eV": "The film's valence edge less the substrate's.", "conduction_offset_eV": "The film's conduction edge less the substrate's.", "work_of_separation_J_per_m2": "The energy to part the interface into two relaxed slabs, with the film still strained.", "shortest_distance_across_A": "The shortest distance between an atom of the substrate and one of the film.", "interface_dipole_eV": "How far joining raises the film's levels against the substrate's, from where a common vacuum level puts them."}, "search": ["the learned potential PET-MAD, with D3's dispersion, relaxed 32 placings, and has a work of separation of 0.50 J/m² for this one", "BaO ends, before relaxing and in one cell of its face, in BaO, BaO at 2.8 Å", "NbBO₄ ends, before relaxing and in one cell of its face, in O₂, NbB at 0.8 Å, O₂ at 1.6 Å, O₂ at 2.2 Å"], "other_endings": [], "bonding": "shortest distance across 2.85 Å (O–Ba, the film's atom first); contacts within 1.17 times their covalent radii and 0.7 Å of both atoms' shortest: O–Ba 7.9 per nm² at 2.85–3.21 Å, B–Ba 1.3 per nm² at 3.40 Å", "structure": {"cell_A": [[3.901, 3.901, 0.0], [-11.702, 7.801, 0.0], [0.0, 0.0, 50.4]], "symbols": "Ba O Ba O Ba O Ba O Ba O Ba O Ba O Ba O Ba O Ba O Ba O Ba O Ba O Ba O Ba O Ba O Ba O Ba O Ba O Ba O Ba O Ba O Ba O Ba O Ba O Ba O Ba O Ba O Ba O Ba O Ba O Ba O Ba O Ba O Ba O O O Nb B O O O O Nb B O O O O Nb B O O O O Nb B O O O O Nb B O O O O Nb B O O O O Nb B O O O O Nb B O O O O Nb B O O O O Nb B O O O O Nb B O O O O Nb B O O O O Nb B O O O O Nb B O O O O Nb B O O O O Nb B O O O O Nb B O O O O Nb B O O O O Nb B O O O O Nb B O O O O Nb B O O O O Nb B O O O O Nb B O O O O Nb B O O", "substrate_atoms": 70, "positions_from_the_learned_potential_A": [[-7.8, 11.7, 7.14], [-5.86, 9.74, 7.28], [-5.85, 9.76, 9.87], [3.89, 3.9, 9.81], [3.9, 3.9, 12.65], [-5.85, 9.75, 12.65], [-5.85, 9.75, 15.41], [3.9, 3.9, 15.41], [3.9, 3.9, 18.17], [-5.85, 9.75, 18.17], [-5.82, 9.74, 20.92], [3.89, 3.9, 20.89], [-7.8, 7.84, 23.68], [-5.75, 9.86, 23.43], [-3.9, 7.8, 7.14], [-1.96, 5.84, 7.28], [-1.95, 5.85, 9.87], [-3.91, 7.81, 9.81], [-3.9, 7.8, 12.65], [-1.95, 5.85, 12.65], [-1.95, 5.85, 15.41], [-3.9, 7.8, 15.41], [-3.9, 7.8, 18.17], [-1.95, 5.85, 18.17], [-1.95, 5.85, 21.0], [-3.87, 7.83, 20.89], [-3.89, 3.9, 23.79], [-1.91, 5.9, 23.54], [-7.8, 7.8, 7.14], [-5.86, 5.84, 7.28], [-5.85, 5.85, 9.87], [-7.81, 7.81, 9.81], [-7.8, 7.8, 12.65], [-5.85, 5.85, 12.65], [-5.85, 5.85, 15.41], [-7.8, 7.8, 15.41], [-7.8, 7.8, 18.17], [-5.85, 5.85, 18.17], [-5.82, 5.85, 20.98], [-7.77, 7.81, 20.91], [-3.9, 7.87, 23.84], [-5.75, 5.99, 23.52], [-0.0, 3.9, 7.14], [-9.76, 9.74, 7.28], [1.95, 1.95, 9.87], [-0.01, 3.9, 9.81], [-0.0, 3.9, 12.65], [1.95, 1.95, 12.65], [1.95, 1.95, 15.41], [-0.0, 3.9, 15.41], [-0.0, 3.9, 18.17], [1.95, 1.95, 18.17], [1.93, 1.95, 20.91], [-0.02, 3.89, 20.91], [-7.8, 11.67, 23.66], [-9.74, 9.75, 23.4], [-3.9, 3.9, 7.14], [-1.96, 1.94, 7.28], [-1.95, 1.95, 9.87], [-3.91, 3.9, 9.81], [-3.9, 3.9, 12.65], [-1.95, 1.95, 12.65], [-1.95, 1.95, 15.41], [-3.9, 3.9, 15.41], [-3.9, 3.9, 18.17], [-1.95, 1.95, 18.17], [-1.98, 1.94, 20.98], [-3.89, 3.9, 20.9], [0.01, 3.8, 23.83], [-1.93, 1.9, 23.54], [-0.32, 4.68, 43.26], [-8.29, 8.18, 43.26], [-7.56, 9.68, 42.28], [0.89, 5.13, 42.52], [0.93, 3.84, 41.66], [-9.54, 9.02, 41.67], [-0.32, 1.84, 41.0], [-8.3, 11.02, 41.0], [1.54, 2.53, 40.25], [-0.41, 0.58, 40.21], [-10.87, 8.51, 39.45], [2.26, 4.35, 39.45], [-8.8, 9.55, 38.88], [0.19, 3.3, 38.88], [0.89, 5.13, 38.1], [-7.56, 9.68, 38.1], [-7.69, 8.43, 37.32], [-0.93, 4.43, 37.33], [1.67, 3.78, 36.74], [-10.29, 9.08, 36.74], [-0.41, 0.58, 35.96], [1.54, 2.53, 35.96], [-8.91, 10.46, 35.18], [0.3, 2.39, 35.18], [-0.35, 4.99, 34.6], [-8.26, 7.86, 34.6], [-7.56, 9.68, 33.82], [0.89, 5.13, 33.82], [0.76, 3.88, 33.04], [-9.38, 8.98, 33.04], [-0.28, 1.83, 32.46], [-8.34, 11.03, 32.46], [1.54, 2.53, 31.68], [-0.41, 0.58, 31.68], [-10.86, 8.5, 30.88], [2.25, 4.35, 30.88], [-8.79, 9.54, 30.31], [0.17, 3.32, 30.31], [0.89, 5.13, 29.55], [-7.56, 9.67, 29.56], [-7.65, 8.41, 28.76], [-0.97, 4.45, 28.76], [1.52, 3.82, 28.1], [-10.12, 9.05, 28.08], [-0.4, 0.61, 27.53], [1.56, 2.54, 27.25], [2.78, 3.01, 26.49], [0.34, 2.11, 26.49], [-10.73, 7.28, 43.26], [-3.09, 6.88, 43.26], [-6.26, 4.48, 42.28], [-9.51, 7.73, 42.52], [-9.48, 6.44, 41.66], [-4.34, 7.72, 41.67], [-6.82, 8.34, 41.0], [-7.0, 5.82, 41.0], [-4.96, 9.03, 40.25], [-6.91, 7.08, 40.21], [-5.67, 7.21, 39.45], [-8.15, 6.95, 39.45], [-3.6, 8.25, 38.88], [-6.31, 9.8, 38.88], [-9.51, 7.73, 38.1], [-6.26, 4.48, 38.1], [-2.49, 7.13, 37.32], [-7.43, 10.93, 37.33], [-8.73, 6.38, 36.74], [-5.09, 7.78, 36.74], [-6.91, 7.08, 35.96], [-4.96, 9.03, 35.96], [-7.61, 5.26, 35.18], [-6.2, 8.89, 35.18], [-10.75, 7.59, 34.6], [-3.06, 6.56, 34.6], [-6.26, 4.48, 33.82], [-9.51, 7.73, 33.82], [-9.64, 6.48, 33.04], [-4.18, 7.68, 33.04], [-6.78, 8.33, 32.46], [-7.04, 5.83, 32.46], [-4.96, 9.03, 31.68], [-6.91, 7.08, 31.68], [-5.66, 7.2, 30.88], [-8.15, 6.95, 30.88], [-3.59, 8.24, 30.32], [-6.32, 9.8, 30.3], [-9.51, 7.73, 29.54], [-6.25, 4.46, 29.57], [-2.45, 7.11, 28.76], [-7.47, 10.94, 28.76], [-8.91, 6.41, 28.08], [-4.95, 7.74, 28.11], [-6.92, 7.04, 27.52], [-4.98, 9.01, 27.26], [-7.68, 5.53, 26.49], [-6.2, 8.52, 26.49], [-5.53, 5.98, 43.26], [-1.79, 1.68, 43.26], [-1.06, 3.18, 42.28], [-4.31, 6.43, 42.52], [-4.28, 5.14, 41.66], [-3.04, 2.52, 41.67], [-1.62, 7.04, 41.0], [-1.8, 4.52, 41.0], [-3.66, 3.83, 40.25], [-1.71, 5.78, 40.21], [-0.47, 5.9, 39.45], [-2.95, 5.65, 39.45], [-2.3, 3.05, 38.88], [-5.01, 4.6, 38.88], [-4.31, 6.43, 38.1], [-1.06, 3.18, 38.1], [-1.19, 1.93, 37.32], [-6.13, 5.73, 37.33], [-3.53, 5.08, 36.74], [-3.79, 2.58, 36.74], [-1.71, 5.78, 35.96], [-3.66, 3.83, 35.96], [-2.41, 3.96, 35.18], [-4.9, 3.69, 35.18], [-5.55, 6.29, 34.6], [-1.76, 1.36, 34.6], [-1.06, 3.18, 33.82], [-4.31, 6.43, 33.82], [-4.44, 5.18, 33.04], [-2.88, 2.48, 33.04], [-1.58, 7.03, 32.46], [-1.84, 4.53, 32.46], [-3.66, 3.83, 31.68], [-1.71, 5.78, 31.68], [-0.46, 5.9, 30.88], [-2.95, 5.65, 30.88], [-2.3, 3.05, 30.31], [-5.02, 4.6, 30.31], [-4.31, 6.43, 29.55], [-1.06, 3.19, 29.57], [-1.15, 1.93, 28.76], [-6.17, 5.72, 28.76], [-3.67, 5.12, 28.11], [-3.64, 2.54, 28.11], [-1.71, 5.78, 27.5], [-3.65, 3.83, 27.29], [-2.44, 4.26, 26.51], [-4.87, 3.42, 26.52]], "relaxed_positions_A": [[-7.8, 11.7, 7.14], [-5.86, 9.74, 7.28], [-5.85, 9.76, 9.87], [3.89, 3.9, 9.81], [3.9, 3.9, 12.65], [-5.85, 9.75, 12.65], [-5.85, 9.75, 15.41], [3.9, 3.9, 15.41], [3.9, 3.9, 18.17], [-5.85, 9.75, 18.17], [-5.81, 9.75, 20.93], [3.89, 3.9, 20.97], [-7.77, 7.86, 23.69], [-5.78, 9.84, 23.45], [-3.9, 7.8, 7.14], [-1.96, 5.84, 7.28], [-1.95, 5.85, 9.87], [-3.91, 7.81, 9.81], [-3.9, 7.8, 12.65], [-1.95, 5.85, 12.65], [-1.95, 5.85, 15.41], [-3.9, 7.8, 15.41], [-3.9, 7.8, 18.17], [-1.95, 5.85, 18.17], [-1.94, 5.86, 21.04], [-3.85, 7.83, 21.01], [-3.87, 3.91, 23.84], [-1.92, 5.87, 23.64], [-7.8, 7.8, 7.14], [-5.86, 5.84, 7.28], [-5.85, 5.85, 9.87], [-7.81, 7.81, 9.81], [-7.8, 7.8, 12.65], [-5.85, 5.85, 12.65], [-5.85, 5.85, 15.41], [-7.8, 7.8, 15.41], [-7.8, 7.8, 18.17], [-5.85, 5.85, 18.17], [-5.8, 5.86, 21.0], [-7.76, 7.82, 20.99], [-3.88, 7.9, 23.85], [-5.76, 5.96, 23.58], [-0.0, 3.9, 7.14], [-9.76, 9.74, 7.28], [1.95, 1.95, 9.87], [-0.01, 3.9, 9.81], [0.0, 3.9, 12.65], [1.95, 1.95, 12.65], [1.95, 1.95, 15.41], [0.0, 3.9, 15.41], [0.0, 3.9, 18.17], [1.95, 1.95, 18.17], [1.93, 1.96, 20.92], [-0.03, 3.88, 21.02], [-7.79, 11.67, 23.67], [-9.74, 9.72, 23.44], [-3.9, 3.9, 7.14], [-1.96, 1.94, 7.28], [-1.95, 1.95, 9.87], [-3.91, 3.9, 9.81], [-3.9, 3.9, 12.65], [-1.95, 1.95, 12.65], [-1.95, 1.95, 15.41], [-3.9, 3.9, 15.41], [-3.9, 3.9, 18.17], [-1.95, 1.95, 18.17], [-1.98, 1.95, 20.99], [-3.89, 3.91, 20.99], [0.02, 3.8, 23.85], [-1.96, 1.87, 23.57], [-0.34, 4.67, 43.19], [-8.31, 8.17, 43.19], [-7.57, 9.67, 42.21], [0.88, 5.12, 42.45], [0.91, 3.84, 41.59], [-9.56, 9.01, 41.6], [-0.33, 1.83, 40.93], [-8.31, 11.01, 40.93], [1.53, 2.52, 40.18], [-0.42, 0.57, 40.14], [-10.88, 8.5, 39.38], [2.24, 4.35, 39.38], [-8.82, 9.55, 38.81], [0.18, 3.3, 38.81], [0.88, 5.12, 38.03], [-7.57, 9.67, 38.03], [-7.7, 8.43, 37.25], [-0.94, 4.42, 37.26], [1.66, 3.77, 36.67], [-10.3, 9.08, 36.67], [-0.42, 0.57, 35.89], [1.53, 2.52, 35.89], [-8.92, 10.46, 35.11], [0.29, 2.38, 35.11], [-0.36, 4.99, 34.53], [-8.28, 7.85, 34.53], [-7.57, 9.67, 33.75], [0.88, 5.12, 33.75], [0.75, 3.88, 32.97], [-9.4, 8.97, 32.97], [-0.29, 1.82, 32.39], [-8.35, 11.03, 32.39], [1.53, 2.52, 31.61], [-0.42, 0.57, 31.61], [-10.87, 8.5, 30.82], [2.24, 4.34, 30.82], [-8.81, 9.54, 30.23], [0.17, 3.31, 30.24], [0.87, 5.12, 29.47], [-7.57, 9.67, 29.48], [-7.67, 8.4, 28.69], [-0.97, 4.44, 28.69], [1.52, 3.82, 28.02], [-10.14, 9.04, 28.0], [-0.42, 0.6, 27.44], [1.55, 2.54, 27.18], [2.78, 3.0, 26.42], [0.32, 2.12, 26.42], [-10.74, 7.27, 43.19], [-3.1, 6.87, 43.19], [-6.27, 4.47, 42.21], [-9.52, 7.72, 42.45], [-9.49, 6.44, 41.59], [-4.36, 7.71, 41.6], [-6.83, 8.33, 40.93], [-7.01, 5.81, 40.93], [-4.97, 9.02, 40.18], [-6.92, 7.07, 40.14], [-5.68, 7.2, 39.38], [-8.16, 6.95, 39.38], [-3.62, 8.25, 38.81], [-6.32, 9.8, 38.81], [-9.52, 7.72, 38.03], [-6.27, 4.47, 38.03], [-2.5, 7.13, 37.25], [-7.44, 10.92, 37.26], [-8.75, 6.37, 36.67], [-5.1, 7.78, 36.67], [-6.92, 7.07, 35.89], [-4.97, 9.02, 35.89], [-7.62, 5.26, 35.11], [-6.21, 8.89, 35.11], [-10.76, 7.59, 34.53], [-3.07, 6.55, 34.53], [-6.27, 4.47, 33.75], [-9.52, 7.72, 33.75], [-9.65, 6.48, 32.97], [-4.19, 7.67, 32.97], [-6.8, 8.32, 32.39], [-7.05, 5.83, 32.39], [-4.97, 9.02, 31.61], [-6.92, 7.07, 31.61], [-5.67, 7.2, 30.82], [-8.17, 6.94, 30.81], [-3.6, 8.24, 30.24], [-6.33, 9.8, 30.23], [-9.52, 7.72, 29.47], [-6.26, 4.46, 29.49], [-2.47, 7.11, 28.68], [-7.47, 10.94, 28.69], [-8.9, 6.41, 28.01], [-4.97, 7.73, 28.02], [-6.93, 7.03, 27.43], [-5.0, 9.01, 27.19], [-7.68, 5.51, 26.42], [-6.23, 8.54, 26.42], [-5.54, 5.97, 43.19], [-1.8, 1.67, 43.19], [-1.07, 3.17, 42.21], [-4.32, 6.42, 42.45], [-4.29, 5.14, 41.59], [-3.06, 2.51, 41.6], [-1.63, 7.03, 40.93], [-1.81, 4.51, 40.93], [-3.67, 3.82, 40.18], [-1.72, 5.77, 40.14], [-0.48, 5.9, 39.38], [-2.96, 5.65, 39.38], [-2.32, 3.05, 38.81], [-5.02, 4.6, 38.81], [-4.32, 6.42, 38.03], [-1.07, 3.17, 38.03], [-1.2, 1.93, 37.25], [-6.14, 5.72, 37.26], [-3.54, 5.07, 36.67], [-3.8, 2.57, 36.67], [-1.72, 5.77, 35.89], [-3.67, 3.82, 35.89], [-2.42, 3.95, 35.11], [-4.91, 3.69, 35.11], [-5.56, 6.29, 34.53], [-1.77, 1.35, 34.53], [-1.07, 3.17, 33.75], [-4.32, 6.42, 33.75], [-4.45, 5.18, 32.97], [-2.89, 2.47, 32.97], [-1.59, 7.02, 32.39], [-1.85, 4.53, 32.39], [-3.67, 3.82, 31.61], [-1.72, 5.77, 31.61], [-0.47, 5.9, 30.82], [-2.96, 5.65, 30.82], [-2.32, 3.05, 30.24], [-5.02, 4.59, 30.24], [-4.31, 6.42, 29.47], [-1.08, 3.19, 29.49], [-1.18, 1.92, 28.69], [-6.16, 5.72, 28.69], [-3.66, 5.12, 28.03], [-3.67, 2.52, 28.03], [-1.72, 5.78, 27.4], [-3.66, 3.82, 27.23], [-2.44, 4.21, 26.46], [-4.88, 3.44, 26.46]], "largest_force_eV_per_A": 0.031}, "notes_on_the_results": {"warnings": ["The slab of BaO carries a field, by which its levels are put 0.14 eV higher at the interface than in its middle. The values are less sure for that.", "The joined cell has next to no gap in r²SCAN, so the offsets depend on how the states there are filled."]}, "run_times": ["structure search with the learned potential PET-MAD and D3 (214 atoms): 581 s on 16 vCPUs (AMD EPYC).", "r²SCAN+rVV10 potentials and edges of a bulk crystal in our DFT code, 2 runs (2 to 12 atoms): 4 to 6 s each on 16 vCPUs (AMD EPYC).", "HSE06 band edges of a bulk crystal in our DFT code, 2 runs (2 to 12 atoms): 5 to 11 s each on 16 vCPUs (AMD EPYC).", "r²SCAN+rVV10 relaxation of a slab in our DFT code, 3 runs (70 to 214 atoms): 69 to 1,199 s each on 16 vCPUs (AMD EPYC, Intel Xeon).", "r²SCAN+rVV10 single point of a slab in our DFT code, 3 runs (70 to 214 atoms): 27 to 233 s each on 16 vCPUs (AMD EPYC, Intel Xeon)."]}